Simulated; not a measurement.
{"formula": "Ta4Nb", "space_group": "I4/m", "property": "Bader charges", "method": {"name": "r²SCAN, with Bader's analysis of the density", "program": "our DFT code", "known_error": "In our tests on over 100 crystals, our DFT code's and VASP's mean charges of an element differed by 0.01 e in the median, and by about 0.3 e at most, in perchlorates, where our DFT code's match a calculation with all the electrons."}, "notes": ["A Bader charge is not an oxidation state: in a salt it's usually smaller, and in an alloy it also counts how the atoms share the space.", "Our own script averages the atoms' charges, and gives any maximum of the density on a bond between two like atoms of a non-metal or metalloid to those atoms.", "Electrons between the atoms, as in an electride, count as an atom's unless the density has a maximum there.", "The values leave out spin–orbit coupling."], "structure": {"cell": {"a": 7.381, "c": 3.311}, "sites": [["Ta", "8h", 0.2027, 0.4036, 0], ["Nb", "2a", 0, 0, 0]], "relaxed_in": "r²SCAN", "starting_structure": "a guess, made by putting other elements into another crystal's structure, and relaxing or resizing it with learned potentials"}, "values": {"mean_charges_e": {"Ta": -0.03, "Nb": 0.11}, "mean_basin_volumes_Å3": {"Ta": 18.3, "Nb": 16.9}}, "ground_state": {"method": "r²SCAN", "program": "our DFT code", "energy_above_hull_meV_per_atom": 8, "magnetic_order": "none"}, "run_times": {"this_property": ["Our DFT code, r²SCAN single point with Bader charges (5 atoms, 1,029 k-points): 28 s on 4 vCPUs (AMD EPYC)."]}}